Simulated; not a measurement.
{"formula": "La6MgGe2Se14", "space_group": "P3", "property": "band gap", "method": {"name": "HSE06, without phonons or spin–orbit coupling, but for the values that name the coupling", "program": "dft", "known_error": "In our tests on 150 semiconductors to which it gave 1 to 4 eV, HSE06 missed the measured gap by 0.3 eV on average, and was up to about 1 eV too narrow in ionic ones."}, "notes": ["HSE06's band edges were sought on its k-mesh, at points where the ground state's bands lie at or near their edges, and where its own levels pointed to a narrower gap. So a place that symmetry doesn't fix is usually taken from those bands, and is only rough.", "The change that spin–orbit coupling makes to the gap is from HSE06 made self-consistent with it.", "In our tests on 16 gaps under 4 eV, HSE06 with the coupling was 0.2 eV narrower than measured on average, and it can be 1 eV narrower in an ionic crystal.", "Coordinates of k are in the reciprocal axes of the conventional cell."], "values": {"band_gap_eV": 2.18, "gap_type": "indirect", "valence_top_at": "Γ", "conduction_bottom_at": "near k = (0, 0, 0.36)", "least_direct_gap_eV": 2.53, "least_direct_gap_at": "near k = (0, 0, 0.31)", "band_gap_with_spin_orbit_eV": 2.06, "least_direct_gap_with_spin_orbit_eV": 2.39}, "structure": {"cell": {"a": 10.759, "c": 6.089}, "sites": [["La", "3d", 0.1294, 0.3574, 0], ["La", "3d", 0.3571, 0.2267, 0.4944], ["Mg", "1a", 0, 0, 0.7634], ["Ge", "1b", "1/3", "2/3", 0.4156], ["Ge", "1c", "2/3", "1/3", 0.9076], ["Se", "1b", "1/3", "2/3", 0.7956], ["Se", "1c", "2/3", "1/3", 0.2884], ["Se", "3d", 0.0915, 0.2482, 0.524], ["Se", "3d", 0.1016, 0.5823, 0.2638], ["Se", "3d", 0.2481, 0.159, 0.0045], ["Se", "3d", 0.5199, 0.1012, 0.758]], "relaxed_in": "r²SCAN+rVV10", "starting_structure": "a guess, made by putting other elements into another crystal's structure, and relaxing or resizing it with learned potentials"}, "ground_state": {"method": "r²SCAN+rVV10", "program": "dft", "energy_above_hull_meV_per_atom": 0, "band_gap_eV": 1.65, "magnetic_order": "none"}, "run_times": {"this_property": ["HSE06 single point with band energies, 2 runs (23 atoms): 90 s (9 k-points, bands at 6 k-points) and 2.4 min (18 k-points, bands at 5 k-points) on 16 vCPUs (AMD EPYC).", "r²SCAN+SOC single point with band energies (23 atoms, 16 k-points, with a search for the band edges over many further k-points): 54 s on 16 vCPUs (AMD EPYC).", "HSE06+SOC single point with band energies (23 atoms, 9 k-points, bands at 2 k-points): 5.3 min on 32 vCPUs (AMD EPYC).", "r²SCAN single point (23 atoms, 18 k-points): 29 s on 4 vCPUs (AMD EPYC).", "r²SCAN single point (23 atoms, 72 k-points): 18 s on 16 vCPUs (AMD EPYC).", "r²SCAN single point with band energies, 2 runs (23 atoms, 18 k-points): 20 s (bands at 22 k-points) and 24 s (bands at 33 k-points) on 16 vCPUs (AMD EPYC).", "Together these used 4.4 vCPU-hours."]}}